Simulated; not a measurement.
{"series": "Thermal ALD from Ru(acac)2(CO)2 and B2H6", "what_changes": "the film or its face", "about": "These values are gathered from the members' own records, and the series may have further members that aren't given here. A pair of members is compared in the methods that have both. The methods disagree on it if two put it in opposite orders, each by more than any stated margin, and it's otherwise too close to tell if one is within that margin. Signs are counted likewise. A percentage is null where the mean size is within the margin. Agreement between methods doesn't show that they're right.", "quantities": [{"quantity": "the lowest temperature at which one dose of the precursor by itself leaves a C atom a nm² in broken ligands, in K", "methods_and_checks": ["Our own mean-field simulations of thermal ALD on one face of the film, every 25 °C from 50 to 650 °C, with rate constants from plane-wave DFT: rev-vdW-DF2's structures and vibrations, and each functional's single points. Doses are 10 Pa of the precursor for 2 s and 100 Pa of each co-reactant for 10 s. optB88-vdW is close kin to rev-vdW-DF2, and RPBE has no dispersion, which can give a molecule a false barrier to landing. The model has only the film's own surface and buries free carbon only where a quantity says so, so it can miss the decomposition that ends a real window. It assumes that by-products never return, so that an uphill cycle can run, that a dose of Si or B limits itself, and that just one layer of a compound film can react in a cycle, and mixes freely. It also assumes that H and a co-reactant's own species don't crowd the precursor's, though in DFT's layers they do. Many windows rest on that, so a note gives rev-vdW-DF2's value with shared crowding where it differs. Each cycle has its own list of steps, whose choice can change a carbon-bearing precursor's growth hundreds of times, and decide whether there is any. A full layer can jam, since a step's products need their whole size in it, which can give a false lack of growth. Growth can be very sensitive to those sizes: making one residue 7% smaller cut one cycle's a hundredfold, and giving fragments that differ only in H their own sizes, in place of one, moved some onsets by over 200 K, in several functionals alike. Growth counts as the film's where it's near its composition, the precursor doesn't go on depositing with its residues, and no one foreign solid stays favoured, with over one atom a nm² of its foreign elements on the face, through all the doses (in unlimited growth, the precursor's) of the last cycle, or of most of the last ones where they swing. One usually is after some dose, so a real film may be impure. Growth doesn't count as self-limited where a longer dose of the precursor, or of a co-reactant with Al or Zn, was found to raise the deposit steeply, to several layers. All four functionals put every checked deposition from a halide, a carbonyl or RuO4 too far uphill, by about half of its enthalpy's mean size, so a lack of growth, or etching, may be false even where they agree. This model missed our pass mark against published processes (70% of each outcome right, and temperatures within 50 K, better than guessing their median and 75% in order). So did an earlier version, whose cases guided its changes. It ran at its own doses, on flat faces, and is fitted to no case, but wasn't built blind to any. Growth counted, self-limited or not, at any temperature that the paper tried, unless one foreign solid stayed favoured. The figures are rev-vdW-DF2's. Its new cases are too few for a pass. Of 6 processes that grew the metal, it grew it in 3, but all of those are just old cases with one more dose. In 6 that grew an oxide or a nitride, it grew no metal, but nothing else either. For 7 precursors, its temperatures of decomposition were a mean 219 K from the published ones (42% of the absolute temperature; +162 K with its sign), or 120 K (23%; +40 K) if their carbon can become graphite, against 85 K for guessing their median. Many of the published ones are only upper bounds, and one is disputed. On the old cases, which are no test of the changes, it grew the metal in 19 of the 24 that did (RPBE in 4, and rev-vdW-DF2 in 2 if every adsorbate crowds every other), and wrongly in 3 of the 11 that didn't. It was off by 78 K (16%; +58 K) in 18 lowest reported temperatures of growth, against 47 K for guessing, and by 267 K (50%; +255 K) in 8 of decomposition, or 126 K (24%; +37 K) with graphite, against 86 K. Temperatures outside 50 to 650 °C count as those ends, and without graphite 9 of the 15 precursors didn't decompose below 650 °C. Most of the processes that grew the metal burn the ligands of Ru, Rh or Ir, and none confirms the model's growth from a chloride, or of a silicide or an aluminide. The model also missed our pass mark on published processes for Co, Cu, Ni, Pt, W and four nitrides, with no silicide or aluminide among them. They were listed beforehand, but the model was then changed after runs on closely related cycles, and a few weren't calculated. In rev-vdW-DF2 it grew the metal in 13 of 15 that did (7 if every adsorbate crowds every other, and 4 in RPBE), though two of those were only a Cu precursor's own decomposition. The count stayed at 13 until more of nitrogen's steps were added, which made it 14, but that came after these results had been seen, so the gain is no test. It grew the metal in just 2 of 12 more that had been set aside as poorer tests. It grew a conducting nitride in 2 of 10 that did, and only from 450 °C. Of 28 that gave an oxide, another nitride or nothing, it wrongly grew the conductor in 11 (4 with that crowding), and nothing in 14. With O₂ or O₃ as the only co-reactant, all 12 processes of Co, Cu, Ni and W really gave oxides, but it gave the metal in 7. It was off by a mean 122 K (23% of the absolute temperature; +89 K with its sign) in 11 lowest reported temperatures of growth, most of all on the nitrides, against 79 K for guessing their median. In 11 temperatures of decomposition, many only bounds and none on Cu or Ni, it was off by 264 K (51%; +264 K), or 135 K (26%; +84 K) with graphite, against 66 K. Those figures count as 650 °C the 2 that didn't grow below that, and the 7 that didn't decompose (1 with graphite)."], "members": [{"member": "Ru(0001)", "note": "None up to 923 K in RPBE. Perhaps lower in rev-vdW-DF2, r²SCAN+rVV10 and optB88-vdW. The precursor's carbon has no sink in the model's main runs, so any that stays shuts the face, and limits the growth by assumption. A lack of deposition by the precursor alone, or a window's upper end, is therefore no sign that it's stable. In the other limit, if its carbon can also become graphite with no barrier, which may be too easy, the precursor alone first goes on depositing at 175 °C in rev-vdW-DF2. Only bare C atoms and chains become graphite, so any other fragments can jam the face, and delay that by over 100 K.", "rev-vdW-DF2": 323.0, "r²SCAN+rVV10": 323.0, "optB88-vdW": 323.0}, {"member": "Ru(10-11)", "note": "Perhaps lower in rev-vdW-DF2, r²SCAN+rVV10, optB88-vdW and RPBE. As the precursor lands, a ligand already lets go of much of its hold on the metal, so its binding includes that, and its first barriers aren't those of the whole molecule. Whether a search finds such a form is partly chance, and can make similar precursors' binding differ by over 2 eV. The precursor's carbon has no sink in the model's main runs, so any that stays shuts the face, and limits the growth by assumption. A lack of deposition by the precursor alone, or a window's upper end, is therefore no sign that it's stable. In the other limit, if its carbon can also become graphite with no barrier, which may be too easy, the precursor alone first goes on depositing at 150 °C in rev-vdW-DF2. Only bare C atoms and chains become graphite, so any other fragments can jam the face, and delay that by over 100 K.", "rev-vdW-DF2": 323.0, "r²SCAN+rVV10": 323.0, "optB88-vdW": 323.0, "RPBE": 323.0}, {"member": "Ru(10-15)", "note": "Perhaps lower in rev-vdW-DF2, r²SCAN+rVV10, optB88-vdW and RPBE. In the model all sites are alike, and each fragment and top has the best place that was found, so on this face every site can act as the step's edge, and the terraces have no paths of their own. The precursor's carbon has no sink in the model's main runs, so any that stays shuts the face, and limits the growth by assumption. A lack of deposition by the precursor alone, or a window's upper end, is therefore no sign that it's stable. In the other limit, if its carbon can also become graphite with no barrier, which may be too easy, the precursor alone first goes on depositing at 250 °C in rev-vdW-DF2. Only bare C atoms and chains become graphite, so any other fragments can jam the face, and delay that by over 100 K.", "rev-vdW-DF2": 323.0, "r²SCAN+rVV10": 323.0, "optB88-vdW": 323.0, "RPBE": 323.0}], "agreement": {"margin": 25.0, "all methods but RPBE": {"on_each_member's_sign": {"agree": 3, "disagree": 0}, "on_each_pair's_order": {"agree": 0, "disagree": 0, "too_close_to_tell": 3}}, "all methods": {"on_each_member's_sign": {"agree": 3, "disagree": 0}, "on_each_pair's_order": {"agree": 0, "disagree": 0, "too_close_to_tell": 3}}, "r²SCAN+rVV10 against rev-vdW-DF2": {"on_each_member's_sign": {"agree": 3, "disagree": 0}, "on_each_pair's_order": {"agree": 0, "disagree": 0, "too_close_to_tell": 3}, "mean_difference": 0.0, "mean_absolute_difference_as_percent_of_the_mean_size": 0.0, "mean_absolute_difference_in_changes_between_members_as_percent_of_their_mean_size": null}, "optB88-vdW against rev-vdW-DF2": {"on_each_member's_sign": {"agree": 3, "disagree": 0}, "on_each_pair's_order": {"agree": 0, "disagree": 0, "too_close_to_tell": 3}, "mean_difference": 0.0, "mean_absolute_difference_as_percent_of_the_mean_size": 0.0, "mean_absolute_difference_in_changes_between_members_as_percent_of_their_mean_size": null}, "RPBE against rev-vdW-DF2": {"on_each_member's_sign": {"agree": 2, "disagree": 0}, "on_each_pair's_order": {"agree": 0, "disagree": 0, "too_close_to_tell": 1}, "mean_difference": 0.0, "mean_absolute_difference_as_percent_of_the_mean_size": 0.0, "mean_absolute_difference_in_changes_between_members_as_percent_of_their_mean_size": null}}}, {"quantity": "the lowest temperature at which the precursor by itself goes on depositing if its carbon can also become graphite with no barrier, in K", "methods_and_checks": ["Our own mean-field simulations of thermal ALD on one face of the film, every 25 °C from 50 to 650 °C, with rate constants from plane-wave DFT: rev-vdW-DF2's structures and vibrations, and each functional's single points. Doses are 10 Pa of the precursor for 2 s and 100 Pa of each co-reactant for 10 s. optB88-vdW is close kin to rev-vdW-DF2, and RPBE has no dispersion, which can give a molecule a false barrier to landing. The model has only the film's own surface and buries free carbon only where a quantity says so, so it can miss the decomposition that ends a real window. It assumes that by-products never return, so that an uphill cycle can run, that a dose of Si or B limits itself, and that just one layer of a compound film can react in a cycle, and mixes freely. It also assumes that H and a co-reactant's own species don't crowd the precursor's, though in DFT's layers they do. Many windows rest on that, so a note gives rev-vdW-DF2's value with shared crowding where it differs. Each cycle has its own list of steps, whose choice can change a carbon-bearing precursor's growth hundreds of times, and decide whether there is any. A full layer can jam, since a step's products need their whole size in it, which can give a false lack of growth. Growth can be very sensitive to those sizes: making one residue 7% smaller cut one cycle's a hundredfold, and giving fragments that differ only in H their own sizes, in place of one, moved some onsets by over 200 K, in several functionals alike. Growth counts as the film's where it's near its composition, the precursor doesn't go on depositing with its residues, and no one foreign solid stays favoured, with over one atom a nm² of its foreign elements on the face, through all the doses (in unlimited growth, the precursor's) of the last cycle, or of most of the last ones where they swing. One usually is after some dose, so a real film may be impure. Growth doesn't count as self-limited where a longer dose of the precursor, or of a co-reactant with Al or Zn, was found to raise the deposit steeply, to several layers. All four functionals put every checked deposition from a halide, a carbonyl or RuO4 too far uphill, by about half of its enthalpy's mean size, so a lack of growth, or etching, may be false even where they agree. This model missed our pass mark against published processes (70% of each outcome right, and temperatures within 50 K, better than guessing their median and 75% in order). So did an earlier version, whose cases guided its changes. It ran at its own doses, on flat faces, and is fitted to no case, but wasn't built blind to any. Growth counted, self-limited or not, at any temperature that the paper tried, unless one foreign solid stayed favoured. The figures are rev-vdW-DF2's. Its new cases are too few for a pass. Of 6 processes that grew the metal, it grew it in 3, but all of those are just old cases with one more dose. In 6 that grew an oxide or a nitride, it grew no metal, but nothing else either. For 7 precursors, its temperatures of decomposition were a mean 219 K from the published ones (42% of the absolute temperature; +162 K with its sign), or 120 K (23%; +40 K) if their carbon can become graphite, against 85 K for guessing their median. Many of the published ones are only upper bounds, and one is disputed. On the old cases, which are no test of the changes, it grew the metal in 19 of the 24 that did (RPBE in 4, and rev-vdW-DF2 in 2 if every adsorbate crowds every other), and wrongly in 3 of the 11 that didn't. It was off by 78 K (16%; +58 K) in 18 lowest reported temperatures of growth, against 47 K for guessing, and by 267 K (50%; +255 K) in 8 of decomposition, or 126 K (24%; +37 K) with graphite, against 86 K. Temperatures outside 50 to 650 °C count as those ends, and without graphite 9 of the 15 precursors didn't decompose below 650 °C. Most of the processes that grew the metal burn the ligands of Ru, Rh or Ir, and none confirms the model's growth from a chloride, or of a silicide or an aluminide. The model also missed our pass mark on published processes for Co, Cu, Ni, Pt, W and four nitrides, with no silicide or aluminide among them. They were listed beforehand, but the model was then changed after runs on closely related cycles, and a few weren't calculated. In rev-vdW-DF2 it grew the metal in 13 of 15 that did (7 if every adsorbate crowds every other, and 4 in RPBE), though two of those were only a Cu precursor's own decomposition. The count stayed at 13 until more of nitrogen's steps were added, which made it 14, but that came after these results had been seen, so the gain is no test. It grew the metal in just 2 of 12 more that had been set aside as poorer tests. It grew a conducting nitride in 2 of 10 that did, and only from 450 °C. Of 28 that gave an oxide, another nitride or nothing, it wrongly grew the conductor in 11 (4 with that crowding), and nothing in 14. With O₂ or O₃ as the only co-reactant, all 12 processes of Co, Cu, Ni and W really gave oxides, but it gave the metal in 7. It was off by a mean 122 K (23% of the absolute temperature; +89 K with its sign) in 11 lowest reported temperatures of growth, most of all on the nitrides, against 79 K for guessing their median. In 11 temperatures of decomposition, many only bounds and none on Cu or Ni, it was off by 264 K (51%; +264 K), or 135 K (26%; +84 K) with graphite, against 66 K. Those figures count as 650 °C the 2 that didn't grow below that, and the 7 that didn't decompose (1 with graphite)."], "members": [{"member": "Ru(0001)", "note": "No temperature can be given in RPBE. The precursor's carbon has no sink in the model's main runs, so any that stays shuts the face, and limits the growth by assumption. A lack of deposition by the precursor alone, or a window's upper end, is therefore no sign that it's stable. In the other limit, if its carbon can also become graphite with no barrier, which may be too easy, the precursor alone first goes on depositing at 175 °C in rev-vdW-DF2. Only bare C atoms and chains become graphite, so any other fragments can jam the face, and delay that by over 100 K.", "rev-vdW-DF2": 448.0, "r²SCAN+rVV10": 473.0, "optB88-vdW": 423.0}, {"member": "Ru(10-11)", "note": "No temperature can be given in RPBE. With shared crowding, 398 K. As the precursor lands, a ligand already lets go of much of its hold on the metal, so its binding includes that, and its first barriers aren't those of the whole molecule. Whether a search finds such a form is partly chance, and can make similar precursors' binding differ by over 2 eV. The precursor's carbon has no sink in the model's main runs, so any that stays shuts the face, and limits the growth by assumption. A lack of deposition by the precursor alone, or a window's upper end, is therefore no sign that it's stable. In the other limit, if its carbon can also become graphite with no barrier, which may be too easy, the precursor alone first goes on depositing at 150 °C in rev-vdW-DF2. Only bare C atoms and chains become graphite, so any other fragments can jam the face, and delay that by over 100 K.", "rev-vdW-DF2": 423.0, "r²SCAN+rVV10": 448.0, "optB88-vdW": 423.0}, {"member": "Ru(10-15)", "note": "No temperature can be given in RPBE. With shared crowding, 548 K. In the model all sites are alike, and each fragment and top has the best place that was found, so on this face every site can act as the step's edge, and the terraces have no paths of their own. The precursor's carbon has no sink in the model's main runs, so any that stays shuts the face, and limits the growth by assumption. A lack of deposition by the precursor alone, or a window's upper end, is therefore no sign that it's stable. In the other limit, if its carbon can also become graphite with no barrier, which may be too easy, the precursor alone first goes on depositing at 250 °C in rev-vdW-DF2. Only bare C atoms and chains become graphite, so any other fragments can jam the face, and delay that by over 100 K.", "rev-vdW-DF2": 523.0, "r²SCAN+rVV10": 548.0, "optB88-vdW": 523.0}], "agreement": {"margin": 25.0, "all methods": {"on_each_member's_sign": {"agree": 3, "disagree": 0}, "on_each_pair's_order": {"agree": 2, "disagree": 0, "too_close_to_tell": 1}}, "r²SCAN+rVV10 against rev-vdW-DF2": {"on_each_member's_sign": {"agree": 3, "disagree": 0}, "on_each_pair's_order": {"agree": 2, "disagree": 0, "too_close_to_tell": 1}, "mean_difference": 25.0, "mean_absolute_difference_as_percent_of_the_mean_size": 5.4, "mean_absolute_difference_in_changes_between_members_as_percent_of_their_mean_size": 0.0}, "optB88-vdW against rev-vdW-DF2": {"on_each_member's_sign": {"agree": 3, "disagree": 0}, "on_each_pair's_order": {"agree": 2, "disagree": 0, "too_close_to_tell": 1}, "mean_difference": -8.33, "mean_absolute_difference_as_percent_of_the_mean_size": 1.8, "mean_absolute_difference_in_changes_between_members_as_percent_of_their_mean_size": 25.0}}}, {"quantity": "the width of the film's window of self-limited growth up to 400 °C, in K (25 for each temperature in it)", "methods_and_checks": ["Our own mean-field simulations of thermal ALD on one face of the film, every 25 °C from 50 to 650 °C, with rate constants from plane-wave DFT: rev-vdW-DF2's structures and vibrations, and each functional's single points. Doses are 10 Pa of the precursor for 2 s and 100 Pa of each co-reactant for 10 s. optB88-vdW is close kin to rev-vdW-DF2, and RPBE has no dispersion, which can give a molecule a false barrier to landing. The model has only the film's own surface and buries free carbon only where a quantity says so, so it can miss the decomposition that ends a real window. It assumes that by-products never return, so that an uphill cycle can run, that a dose of Si or B limits itself, and that just one layer of a compound film can react in a cycle, and mixes freely. It also assumes that H and a co-reactant's own species don't crowd the precursor's, though in DFT's layers they do. Many windows rest on that, so a note gives rev-vdW-DF2's value with shared crowding where it differs. Each cycle has its own list of steps, whose choice can change a carbon-bearing precursor's growth hundreds of times, and decide whether there is any. A full layer can jam, since a step's products need their whole size in it, which can give a false lack of growth. Growth can be very sensitive to those sizes: making one residue 7% smaller cut one cycle's a hundredfold, and giving fragments that differ only in H their own sizes, in place of one, moved some onsets by over 200 K, in several functionals alike. Growth counts as the film's where it's near its composition, the precursor doesn't go on depositing with its residues, and no one foreign solid stays favoured, with over one atom a nm² of its foreign elements on the face, through all the doses (in unlimited growth, the precursor's) of the last cycle, or of most of the last ones where they swing. One usually is after some dose, so a real film may be impure. Growth doesn't count as self-limited where a longer dose of the precursor, or of a co-reactant with Al or Zn, was found to raise the deposit steeply, to several layers. All four functionals put every checked deposition from a halide, a carbonyl or RuO4 too far uphill, by about half of its enthalpy's mean size, so a lack of growth, or etching, may be false even where they agree. This model missed our pass mark against published processes (70% of each outcome right, and temperatures within 50 K, better than guessing their median and 75% in order). So did an earlier version, whose cases guided its changes. It ran at its own doses, on flat faces, and is fitted to no case, but wasn't built blind to any. Growth counted, self-limited or not, at any temperature that the paper tried, unless one foreign solid stayed favoured. The figures are rev-vdW-DF2's. Its new cases are too few for a pass. Of 6 processes that grew the metal, it grew it in 3, but all of those are just old cases with one more dose. In 6 that grew an oxide or a nitride, it grew no metal, but nothing else either. For 7 precursors, its temperatures of decomposition were a mean 219 K from the published ones (42% of the absolute temperature; +162 K with its sign), or 120 K (23%; +40 K) if their carbon can become graphite, against 85 K for guessing their median. Many of the published ones are only upper bounds, and one is disputed. On the old cases, which are no test of the changes, it grew the metal in 19 of the 24 that did (RPBE in 4, and rev-vdW-DF2 in 2 if every adsorbate crowds every other), and wrongly in 3 of the 11 that didn't. It was off by 78 K (16%; +58 K) in 18 lowest reported temperatures of growth, against 47 K for guessing, and by 267 K (50%; +255 K) in 8 of decomposition, or 126 K (24%; +37 K) with graphite, against 86 K. Temperatures outside 50 to 650 °C count as those ends, and without graphite 9 of the 15 precursors didn't decompose below 650 °C. Most of the processes that grew the metal burn the ligands of Ru, Rh or Ir, and none confirms the model's growth from a chloride, or of a silicide or an aluminide. The model also missed our pass mark on published processes for Co, Cu, Ni, Pt, W and four nitrides, with no silicide or aluminide among them. They were listed beforehand, but the model was then changed after runs on closely related cycles, and a few weren't calculated. In rev-vdW-DF2 it grew the metal in 13 of 15 that did (7 if every adsorbate crowds every other, and 4 in RPBE), though two of those were only a Cu precursor's own decomposition. The count stayed at 13 until more of nitrogen's steps were added, which made it 14, but that came after these results had been seen, so the gain is no test. It grew the metal in just 2 of 12 more that had been set aside as poorer tests. It grew a conducting nitride in 2 of 10 that did, and only from 450 °C. Of 28 that gave an oxide, another nitride or nothing, it wrongly grew the conductor in 11 (4 with that crowding), and nothing in 14. With O₂ or O₃ as the only co-reactant, all 12 processes of Co, Cu, Ni and W really gave oxides, but it gave the metal in 7. It was off by a mean 122 K (23% of the absolute temperature; +89 K with its sign) in 11 lowest reported temperatures of growth, most of all on the nitrides, against 79 K for guessing their median. In 11 temperatures of decomposition, many only bounds and none on Cu or Ni, it was off by 264 K (51%; +264 K), or 135 K (26%; +84 K) with graphite, against 66 K. Those figures count as 650 °C the 2 that didn't grow below that, and the 7 that didn't decompose (1 with graphite)."], "members": [{"member": "Ru(0001)", "note": "The precursor's carbon has no sink in the model's main runs, so any that stays shuts the face, and limits the growth by assumption. A lack of deposition by the precursor alone, or a window's upper end, is therefore no sign that it's stable. In the other limit, if its carbon can also become graphite with no barrier, which may be too easy, the precursor alone first goes on depositing at 175 °C in rev-vdW-DF2. Only bare C atoms and chains become graphite, so any other fragments can jam the face, and delay that by over 100 K.", "rev-vdW-DF2": 0.0, "r²SCAN+rVV10": 0.0, "optB88-vdW": 0.0, "RPBE": 0.0}, {"member": "Ru(10-11)", "note": "As the precursor lands, a ligand already lets go of much of its hold on the metal, so its binding includes that, and its first barriers aren't those of the whole molecule. Whether a search finds such a form is partly chance, and can make similar precursors' binding differ by over 2 eV. The precursor's carbon has no sink in the model's main runs, so any that stays shuts the face, and limits the growth by assumption. A lack of deposition by the precursor alone, or a window's upper end, is therefore no sign that it's stable. In the other limit, if its carbon can also become graphite with no barrier, which may be too easy, the precursor alone first goes on depositing at 150 °C in rev-vdW-DF2. Only bare C atoms and chains become graphite, so any other fragments can jam the face, and delay that by over 100 K.", "rev-vdW-DF2": 0.0, "r²SCAN+rVV10": 0.0, "optB88-vdW": 0.0, "RPBE": 0.0}, {"member": "Ru(10-15)", "note": "In the model all sites are alike, and each fragment and top has the best place that was found, so on this face every site can act as the step's edge, and the terraces have no paths of their own. The precursor's carbon has no sink in the model's main runs, so any that stays shuts the face, and limits the growth by assumption. A lack of deposition by the precursor alone, or a window's upper end, is therefore no sign that it's stable. In the other limit, if its carbon can also become graphite with no barrier, which may be too easy, the precursor alone first goes on depositing at 250 °C in rev-vdW-DF2. Only bare C atoms and chains become graphite, so any other fragments can jam the face, and delay that by over 100 K. Near or below the simulated amounts of B*, DFT's layers rebuild the face or react, so their saturation is unsure, and a real face may go on reacting.", "rev-vdW-DF2": 0.0, "r²SCAN+rVV10": 0.0, "optB88-vdW": 0.0, "RPBE": 0.0}], "agreement": {"margin": 25.0, "all methods but RPBE": {"on_each_member's_sign": {"agree": 0, "disagree": 0, "too_close_to_tell": 3}, "on_each_pair's_order": {"agree": 0, "disagree": 0, "too_close_to_tell": 3}}, "all methods": {"on_each_member's_sign": {"agree": 0, "disagree": 0, "too_close_to_tell": 3}, "on_each_pair's_order": {"agree": 0, "disagree": 0, "too_close_to_tell": 3}}, "r²SCAN+rVV10 against rev-vdW-DF2": {"on_each_member's_sign": {"agree": 0, "disagree": 0, "too_close_to_tell": 3}, "on_each_pair's_order": {"agree": 0, "disagree": 0, "too_close_to_tell": 3}, "mean_difference": 0.0, "mean_absolute_difference_as_percent_of_the_mean_size": null, "mean_absolute_difference_in_changes_between_members_as_percent_of_their_mean_size": null}, "optB88-vdW against rev-vdW-DF2": {"on_each_member's_sign": {"agree": 0, "disagree": 0, "too_close_to_tell": 3}, "on_each_pair's_order": {"agree": 0, "disagree": 0, "too_close_to_tell": 3}, "mean_difference": 0.0, "mean_absolute_difference_as_percent_of_the_mean_size": null, "mean_absolute_difference_in_changes_between_members_as_percent_of_their_mean_size": null}, "RPBE against rev-vdW-DF2": {"on_each_member's_sign": {"agree": 0, "disagree": 0, "too_close_to_tell": 3}, "on_each_pair's_order": {"agree": 0, "disagree": 0, "too_close_to_tell": 3}, "mean_difference": 0.0, "mean_absolute_difference_as_percent_of_the_mean_size": null, "mean_absolute_difference_in_changes_between_members_as_percent_of_their_mean_size": null}}}]}